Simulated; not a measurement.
{"title": "Ordered monolayers of R–PO(OH)₂ (R = octadecyl) on bare θ-TaN(0001), ending in Ta", "method": "Plane-wave PAW DFT in VASP 6.6.1, at 0 K with no vibrations. rev-vdW-DF2 relaxed the structures, and r²SCAN+rVV10, optB88-vdW and BEEF-vdW are single points on those. The three vdW-DFs use VASP's recommended PAW datasets at 500 eV, and r²SCAN+rVV10 harder ones at 600 eV. The single points have real-space projectors, a dipole correction and on a metal a finer mesh of k-points than the relaxations. Smearing is Gaussian, of 0.15 eV on a metal and otherwise 0.03, and energies are extrapolated to none. At each density, rigid molecules with extended chains were packed from random starts, the learned potential PET-MAD-S with D3 relaxed and varied the best of those, and DFT relaxed the lowest few. The free molecule is the lowest of up to four conformers, with its chain extended. A second search on the potential began from the lowest arrangements of the heads and their protons that it had found with ethyl tails. Where a layer seemed to lie too high it had a further start, which was built from a like layer with another tail or on a like face, or came from a longer search on the potential.", "known_errors": "This kind of calculation missed our marks against measured monolayers, each of which was compared at its measured density, or else at the one with the lowest energy per molecule. For 33 layers the change of work function was off by 0.5 to 0.6 eV (69 to 87%, by the functional), mostly too negative, which is about as poor as guessing one value. Only 8 of those were measured from a clean face, and there rev-vdW-DF2 was off by 0.4 eV (56%). The tilts of 22 were off by 23° (109%), mostly too large. The thicknesses of 13 were off by 18%, and the densities of 18 by 19%, both mostly too small. The energies are unchecked. A second, harder search of 55 random layers found a packing over 0.1 eV lower for 3 of them, by up to 0.3 eV (16%). It moved their changes of work function, which depend strongly on the packing, by about 0.14 eV (12%) on average, and by up to 1.6 eV. Finer k-points moved 16 layers' energies by at most 0.02 eV (0.3% on average). The layer is a perfect crystal with at most three molecules in its cell, on a flat face. So small a cell can space the heads unevenly, which overstates a layer's crowding. A real layer has disordered chains, domains and pinholes, and may rebuild the face, as thiolates do on Cu, Ag and Au by binding adatoms. The search started from the stated form of the head, with acidic protons free to move, so another form may be lower. No barrier to forming the layer, or to its falling apart, was calculated. The energies leave out the entropy that a gas loses on binding, and any solvent, so they don't by themselves say which density forms. ", "face": {"name": "bare θ-TaN(0001), ending in Ta", "made": "The slab was cut from the bulk crystal, with 7 atomic layers, and Ta outermost on both sides. The lowest 3 are held at the bulk's places. It keeps the lattice constants of r²SCAN+rVV10, and was relaxed again in each layer's own cell.", "caveat": "θ-TaN has the structure of WC, and isn't the usual hexagonal phase, ε. Barrier films are mostly cubic or amorphous.", "known_error": "The values are for the face as it was prepared, unless a doubt says otherwise."}, "molecule": {"formula": "C₁₈H₃₉O₃P", "smiles": "OP(=O)(O)CCCCCCCCCCCCCCCCCC", "R": "octadecyl"}, "equation": "R–PO(OH)₂ → RPO₃H* + ½ H₂", "notation": "* marks what is on the face, and a negative energy is downhill from the clean face and the gas. A tilt is from the face's normal, and the thickness runs from the clean face's highest atom to each molecule's highest, both other than H, and is averaged over the cell's molecules. The change of work function is that of the vacuum level over the face, against that under the slab.", "layers": [{"molecules_per_nm²": 4.48, "area_per_molecule_Å²": 22.3, "molecules_in_the_cell": 1, "k_points": "9×9", "energy_per_area_in_rev-vdW-DF2_eV_per_nm²": -20.5, "work_function_of_the_clean_slab_eV": {"rev-vdW-DF2": 5.3, "r²SCAN+rVV10": 5.25, "optB88-vdW": 5.27, "BEEF-vdW": 5.26}, "tilt_of_each_tail_degrees": [40], "thickness_Å": 20.8, "gauche_bonds_within_the_cell's_tails": 0, "each_molecule's_bonds_to_the_face_Å": ["O–Ta 2.17, O–Ta 2.19, O–Ta 2.36"], "packings_relaxed_with_the_potential": 234, "DFT's_other_packings_above_it_eV_per_molecule": [0.0, 0.02]}, {"molecules_per_nm²": 3.84, "area_per_molecule_Å²": 26.0, "molecules_in_the_cell": 2, "k_points": "4×8", "energy_per_area_in_rev-vdW-DF2_eV_per_nm²": -18.4, "work_function_of_the_clean_slab_eV": {"rev-vdW-DF2": 5.26, "r²SCAN+rVV10": 5.24, "optB88-vdW": 5.26, "BEEF-vdW": 5.25}, "tilt_of_each_tail_degrees": [47, 47], "thickness_Å": 18.6, "gauche_bonds_within_the_cell's_tails": 0, "each_molecule's_bonds_to_the_face_Å": ["O–Ta 2.05, O–Ta 2.09, O–Ta 2.10", "O–Ta 2.11, O–Ta 2.16, O–Ta 2.22"], "packings_relaxed_with_the_potential": 240, "DFT's_other_packings_above_it_eV_per_molecule": [0.33, 0.39], "doubts": ["Some of these results are doubtful; see the notes after them."], "notes_on_the_results": {"doubts": ["A head's P has sunk onto the metal, and one of its P–O bonds has stretched to 1.91 Å. So it's no plain phosphonate, and its dipole is unlike that form's.", "Another packing fell 0.59 eV a molecule lower in rev-vdW-DF2, as an acidic H went to a metal atom, or came free, so this layer may not last.", "A proton has passed between the cell's heads, which hold 0 and 2 acidic H, so the equation gives only their average form."]}}, {"molecules_per_nm²": 3.36, "area_per_molecule_Å²": 29.7, "molecules_in_the_cell": 1, "k_points": "7×8", "energy_per_area_in_rev-vdW-DF2_eV_per_nm²": -14.6, "work_function_of_the_clean_slab_eV": {"rev-vdW-DF2": 5.28, "r²SCAN+rVV10": 5.24, "optB88-vdW": 5.26, "BEEF-vdW": 5.25}, "tilt_of_each_tail_degrees": [53], "thickness_Å": 17.1, "gauche_bonds_within_the_cell's_tails": 0, "each_molecule's_bonds_to_the_face_Å": ["O–Ta 2.14, O–Ta 2.17, O–Ta 2.50"], "packings_relaxed_with_the_potential": 236, "DFT's_other_packings_above_it_eV_per_molecule": [0.13], "doubts": ["Some of these results are doubtful; see the notes after them."], "notes_on_the_results": {"doubts": ["Another packing fell 1.65 eV a molecule lower in rev-vdW-DF2, as an acidic H went to a metal atom, or came free, so this layer may not last."]}}], "between_the_densities": {"molecules_per_nm²_with_the_lowest_energy_per_molecule": {"rev-vdW-DF2": 3.84, "r²SCAN+rVV10": 3.84, "optB88-vdW": 3.84, "BEEF-vdW": 3.84}, "one_density_is_within_0.05_eV_of_the_lowest_in_every_method": true, "note": "An added molecule's energy is a small difference between two layers, which magnifies their errors several times."}, "structure_of_one_layer": {"molecules_per_nm²": 4.48, "cell_Å": [[2.537, 4.395, 0.0], [-5.075, 0.0, 0.0], [0.0, 0.0, 54.0]], "atoms_Å": ["Ta -2.54 1.47 1.00 held", "N -1.69 2.93 2.44 held", "Ta -2.54 1.47 3.88 held", "N -1.69 2.93 5.33", "Ta -2.54 1.47 6.79", "N -1.70 2.93 8.21", "Ta -2.54 1.47 9.74", "Ta 0.00 0.00 1.00 held", "N 0.85 1.47 2.44 held", "Ta 0.00 0.00 3.88 held", "N 0.85 1.46 5.33", "Ta 0.00 0.00 6.78", "N 0.85 1.47 8.21", "Ta -0.01 0.00 9.72", "Ta 0.00 2.93 1.00 held", "N -1.69 0.00 2.44 held", "Ta 0.00 2.93 3.88 held", "N -1.69 0.00 5.33", "Ta 0.00 2.93 6.78", "N -1.69 0.00 8.21", "Ta -0.00 2.93 9.65", "O 2.34 4.30 11.87", "P 1.81 2.94 12.36", "O 2.53 1.67 11.91", "O 0.20 2.81 12.00", "C 1.81 3.08 14.16", "C 3.19 3.39 14.76", "C 3.08 4.03 16.14", "C 4.43 4.39 16.76", "C 4.32 5.13 18.09", "C 5.67 5.48 18.70", "C 5.55 6.26 20.01", "C 6.90 6.61 20.63", "C 6.78 7.40 21.93", "C 8.13 7.74 22.56", "C 8.00 8.52 23.87", "C 9.34 8.87 24.51", "C 9.20 9.64 25.82", "C 10.53 9.99 26.48", "C 10.38 10.74 27.80", "C 11.71 11.08 28.47", "C 11.54 11.81 29.80", "C 12.87 12.15 30.48", "H -0.12 1.86 12.11", "H 1.11 3.91 14.37", "H 1.36 2.17 14.60", "H 3.79 2.46 14.80", "H 3.73 4.07 14.08", "H 2.47 4.95 16.06", "H 2.53 3.36 16.83", "H 5.04 3.47 16.89", "H 5.00 5.02 16.04", "H 3.72 6.05 17.94", "H 3.74 4.51 18.80", "H 6.25 4.56 18.87", "H 6.26 6.08 17.97", "H 4.96 5.68 20.73", "H 4.98 7.19 19.83", "H 7.50 7.19 19.90", "H 7.48 5.68 20.81", "H 6.18 6.81 22.66", "H 6.21 8.33 21.75", "H 8.70 6.81 22.75", "H 8.73 8.33 21.85", "H 7.43 9.45 23.69", "H 7.39 7.94 24.59", "H 9.95 9.45 23.80", "H 9.91 7.93 24.70", "H 8.59 9.05 26.53", "H 8.63 10.57 25.64", "H 11.11 9.06 26.65", "H 11.15 10.59 25.78", "H 9.81 11.67 27.62", "H 9.76 10.14 28.49", "H 12.32 11.70 27.79", "H 12.29 10.15 28.63", "H 10.96 12.74 29.64", "H 10.92 11.20 30.48", "H 13.44 11.23 30.70", "H 13.50 12.77 29.82", "H 12.72 12.69 31.42"]}, "run_times": ["rev-vdW-DF2 relaxation of a molecule in VASP, with the learned potential PET-MAD-S choosing the steps, 3 runs (61 atoms): 573 to 789 s each on 32 vCPUs (AMD EPYC).", "single points of a molecule in VASP, in rev-vdW-DF2, optB88-vdW, BEEF-vdW (61 atoms): 480 s on 32 vCPUs (AMD EPYC).", "single points of a molecule in VASP, in r²SCAN+rVV10 (61 atoms): 666 s on 32 vCPUs (Intel Xeon).", "rev-vdW-DF2 relaxation of a molecule in VASP, with the learned potential PET-MAD-S choosing the steps (2 atoms): 160 s on 8 vCPUs (AMD EPYC).", "single points of a molecule in VASP, in rev-vdW-DF2, optB88-vdW, BEEF-vdW (2 atoms): 206 s on 8 vCPUs (AMD EPYC).", "single points of a molecule in VASP, in r²SCAN+rVV10 (2 atoms): 183 s on 8 vCPUs (AMD EPYC).", "search over packings with the learned potential PET-MAD-S and D3, 12 runs (33 to 88 atoms): 137 to 594 s each on 16 vCPUs (AMD EPYC, Intel Xeon).", "rev-vdW-DF2 relaxation in VASP, with the learned potential PET-MAD-S choosing the steps, 14 runs (81 to 169 atoms): 1,951 to 17,322 s each on 32 vCPUs (AMD EPYC, Intel Xeon).", "rev-vdW-DF2 relaxation in VASP, with the learned potential PET-MAD-S choosing the steps, 8 runs (21 to 49 atoms): 1,063 to 5,455 s each on 16 vCPUs (AMD EPYC).", "single points in VASP, in rev-vdW-DF2, optB88-vdW, BEEF-vdW, 3 runs (81 to 169 atoms): 3,120 to 5,218 s each on 32 vCPUs (AMD EPYC, Intel Xeon).", "single points in VASP, in r²SCAN+rVV10, 6 runs (21 to 169 atoms): 2,111 to 9,981 s each on 32 vCPUs (AMD EPYC, Intel Xeon).", "single points in VASP, in rev-vdW-DF2, with spin, 3 runs (81 to 169 atoms): 1,135 to 2,232 s each on 32 vCPUs (AMD EPYC, Intel Xeon).", "single points in VASP, in rev-vdW-DF2, optB88-vdW, BEEF-vdW, 3 runs (21 to 49 atoms): 3,241 to 8,301 s each on 16 vCPUs (AMD EPYC).", "search over packings with the learned potential PET-MAD-S and D3, 7 runs (73 to 169 atoms): 330 to 2,420 s each on 32 vCPUs (AMD EPYC)."]}